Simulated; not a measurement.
{"formula": "Ta5Si3B", "space_group": "P6_3/mcm", "property": "Bader charges", "method": {"name": "r²SCAN, with Bader's analysis of the density", "program": "our DFT code", "known_error": "In our tests on over 100 crystals, our DFT code's and VASP's mean charges of an element differed by 0.01 e in the median, and by about 0.3 e at most, in perchlorates, where our DFT code's match a calculation with all the electrons."}, "notes": ["Sites are numbered by element in the order of the structure's list, and are given only where an element's atoms differ by 0.05 e or more.", "A Bader charge is not an oxidation state: in a salt it's usually smaller, and in an alloy it also counts how the atoms share the space.", "Our own script averages the atoms' charges, and gives any maximum of the density on a bond between two like atoms of a non-metal or metalloid to those atoms.", "Electrons between the atoms, as in an electride, count as an atom's unless the density has a maximum there.", "The values leave out spin–orbit coupling."], "structure": {"cell": {"a": 7.581, "c": 5.256}, "sites": [["Ta", "4d", "1/3", "2/3", 0], ["Ta", "6g", 0.2474, 0, 0.25], ["Si", "6g", 0.5971, 0, 0.25], ["B", "2b", 0, 0, 0]], "relaxed_in": "r²SCAN", "starting_structure": "a guess, made by putting other elements into another crystal's structure, and relaxing or resizing it with learned potentials"}, "values": {"mean_charges_e": {"Ta": 1.03, "Si": -1.24, "B": -1.45}, "charges_of_unlike_sites_e": {"Ta1": 0.79, "Ta2": 1.2}, "mean_basin_volumes_Å3": {"Ta": 13.8, "Si": 16.9, "B": 11.0}}, "ground_state": {"method": "r²SCAN", "program": "our DFT code", "energy_above_hull_meV_per_atom": 10, "magnetic_order": "none"}, "run_times": {"this_property": ["Our DFT code, r²SCAN single point with Bader charges (18 atoms, 490 k-points): 20 s on 16 vCPUs (AMD EPYC)."]}}